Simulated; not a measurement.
{"series": "Thermal ALD on Co(0001) with chd", "what_changes": "the metal's precursor", "about": "These values are gathered from the members' own records, and the series may have further members that aren't given here. A pair of members is compared in the methods that have both. The methods disagree on it if two put it in opposite orders, each by more than any stated margin, and it's otherwise too close to tell if one is within that margin. Signs are counted likewise. A percentage is null where the mean size is within the margin. Agreement between methods doesn't show that they're right.", "quantities": [{"quantity": "the lowest temperature at which the film grows, limited or not, in K", "methods_and_checks": ["Our own mean-field simulations of thermal ALD on one face of the film, every 25 °C from 50 to 650 °C, with rate constants from plane-wave DFT: rev-vdW-DF2's structures and vibrations, and each functional's single points. Doses are 10 Pa of the precursor for 2 s and 100 Pa of each co-reactant for 10 s. optB88-vdW is close kin to rev-vdW-DF2, and RPBE has no dispersion, which can give a molecule a false barrier to landing. The model has only the film's own surface and buries free carbon only where a quantity says so, so it can miss the decomposition that ends a real window. It assumes that by-products never return, so that an uphill cycle can run, that a dose of Si or B limits itself, and that just one layer of a compound film can react in a cycle, and mixes freely. It also assumes that H and a co-reactant's own species don't crowd the precursor's, though in DFT's layers they do. Many windows rest on that, so a note gives rev-vdW-DF2's value with shared crowding where it differs. Each cycle has its own list of steps, whose choice can change a carbon-bearing precursor's growth hundreds of times, and decide whether there is any. A full layer can jam, since a step's products need their whole size in it, which can give a false lack of growth. Growth can be very sensitive to those sizes: making one residue 7% smaller cut one cycle's a hundredfold, and giving fragments that differ only in H their own sizes, in place of one, moved some onsets by over 200 K, in several functionals alike. Growth counts as the film's where it's near its composition, the precursor doesn't go on depositing with its residues, and no one foreign solid stays favoured, with over one atom a nm² of its foreign elements on the face, through all the doses (in unlimited growth, the precursor's) of the last cycle, or of most of the last ones where they swing. One usually is after some dose, so a real film may be impure. Growth doesn't count as self-limited where a longer dose of the precursor, or of a co-reactant with Al or Zn, was found to raise the deposit steeply, to several layers. All four functionals put every checked deposition from a halide, a carbonyl or RuO4 too far uphill, by about half of its enthalpy's mean size, so a lack of growth, or etching, may be false even where they agree. This model missed our pass mark against published processes (70% of each outcome right, and temperatures within 50 K, better than guessing their median and 75% in order). So did an earlier version, whose cases guided its changes. It ran at its own doses, on flat faces, and is fitted to no case, but wasn't built blind to any. Growth counted, self-limited or not, at any temperature that the paper tried, unless one foreign solid stayed favoured. The figures are rev-vdW-DF2's. Its new cases are too few for a pass. Of 6 processes that grew the metal, it grew it in 3, but all of those are just old cases with one more dose. In 6 that grew an oxide or a nitride, it grew no metal, but nothing else either. For 7 precursors, its temperatures of decomposition were a mean 219 K from the published ones (42% of the absolute temperature; +162 K with its sign), or 120 K (23%; +40 K) if their carbon can become graphite, against 85 K for guessing their median. Many of the published ones are only upper bounds, and one is disputed. On the old cases, which are no test of the changes, it grew the metal in 19 of the 24 that did (RPBE in 4, and rev-vdW-DF2 in 2 if every adsorbate crowds every other), and wrongly in 3 of the 11 that didn't. It was off by 78 K (16%; +58 K) in 18 lowest reported temperatures of growth, against 47 K for guessing, and by 267 K (50%; +255 K) in 8 of decomposition, or 126 K (24%; +37 K) with graphite, against 86 K. Temperatures outside 50 to 650 °C count as those ends, and without graphite 9 of the 15 precursors didn't decompose below 650 °C. Most of the processes that grew the metal burn the ligands of Ru, Rh or Ir, and none confirms the model's growth from a chloride, or of a silicide or an aluminide. The model also missed our pass mark on published processes for Co, Cu, Ni, Pt, W and four nitrides, with no silicide or aluminide among them. They were listed beforehand, but the model was then changed after runs on closely related cycles, and a few weren't calculated. In rev-vdW-DF2 it grew the metal in 13 of 15 that did (7 if every adsorbate crowds every other, and 4 in RPBE), though two of those were only a Cu precursor's own decomposition. The count stayed at 13 until more of nitrogen's steps were added, which made it 14, but that came after these results had been seen, so the gain is no test. It grew the metal in just 2 of 12 more that had been set aside as poorer tests. It grew a conducting nitride in 2 of 10 that did, and only from 450 °C. Of 28 that gave an oxide, another nitride or nothing, it wrongly grew the conductor in 11 (4 with that crowding), and nothing in 14. With O₂ or O₃ as the only co-reactant, all 12 processes of Co, Cu, Ni and W really gave oxides, but it gave the metal in 7. It was off by a mean 122 K (23% of the absolute temperature; +89 K with its sign) in 11 lowest reported temperatures of growth, most of all on the nitrides, against 79 K for guessing their median. In 11 temperatures of decomposition, many only bounds and none on Cu or Ni, it was off by 264 K (51%; +264 K), or 135 K (26%; +84 K) with graphite, against 66 K. Those figures count as 650 °C the 2 that didn't grow below that, and the 7 that didn't decompose (1 with graphite)."], "members": [{"member": "Co(CH2CHCH2)(CO)3", "note": "None up to 923 K in rev-vdW-DF2, r²SCAN+rVV10, optB88-vdW and RPBE. The cycles already deposit from 398 K in rev-vdW-DF2 (solid C), 423 K in r²SCAN+rVV10 (solid C), 423 K in optB88-vdW (solid C) and 873 K in RPBE (solid C), and only the favouring of that solid keeps this from counting. How much of it would form wasn't calculated. With no Hubbard U, rev-vdW-DF2 forms CoO from its elements with a static energy of -1.58 eV, 32% less in size than r²SCAN+rVV10's -2.33, so it may miss an oxide. The precursor's carbon has no sink in the model's main runs, so any that stays shuts the face, and limits the growth by assumption. A lack of deposition by the precursor alone, or a window's upper end, is therefore no sign that it's stable. In the other limit, if its carbon can also become graphite with no barrier, which may be too easy, the precursor alone first goes on depositing at 100 °C in rev-vdW-DF2. Only bare C atoms and chains become graphite, so any other fragments can jam the face, and delay that by over 100 K. Near or below the simulated amounts of C*, DFT's layers rebuild the face or react, so their saturation is unsure, and a real face may go on reacting."}, {"member": "Co(CO)3(NO)", "note": "None up to 923 K in rev-vdW-DF2, r²SCAN+rVV10 and optB88-vdW. In optB88-vdW it may lie at a temperature above 673 K whose equations couldn't be integrated. How much of it would form wasn't calculated. With no Hubbard U, rev-vdW-DF2 forms CoO from its elements with a static energy of -1.58 eV, 32% less in size than r²SCAN+rVV10's -2.33, so it may miss an oxide. The precursor's carbon has no sink in the model's main runs, so any that stays shuts the face, and limits the growth by assumption. A lack of deposition by the precursor alone, or a window's upper end, is therefore no sign that it's stable. In the other limit, if its carbon can also become graphite with no barrier, which may be too easy, the precursor alone first goes on depositing at 225 °C in rev-vdW-DF2. Only bare C atoms and chains become graphite, so any other fragments can jam the face, and delay that by over 100 K. At 200 °C in r²SCAN+rVV10 the cycles don't settle, but swing, and their mean is given. Such swings need the model's uniform layer, and may not be real. Near or below the simulated amounts of C*, DFT's layers rebuild the face or react, so their saturation is unsure, and a real face may go on reacting.", "RPBE": 748.0}, {"member": "Co(EtCp)2", "note": "None up to 923 K in rev-vdW-DF2, optB88-vdW and RPBE. Perhaps lower in r²SCAN+rVV10. The precursor's carbon has no sink in the model's main runs, so any that stays shuts the face, and limits the growth by assumption. A lack of deposition by the precursor alone, or a window's upper end, is therefore no sign that it's stable. In the other limit, if its carbon can also become graphite with no barrier, which may be too easy, the precursor alone first goes on depositing at 200 °C in rev-vdW-DF2. Only bare C atoms and chains become graphite, so any other fragments can jam the face, and delay that by over 100 K. Near or below the simulated amounts of C*, DFT's layers rebuild the face or react, so their saturation is unsure, and a real face may go on reacting.", "r²SCAN+rVV10": 323.0}, {"member": "Co(Me-amd)2", "note": "None up to 923 K in rev-vdW-DF2, optB88-vdW and RPBE. Perhaps lower in r²SCAN+rVV10. The cycles already deposit from 323 K in optB88-vdW (solid C), and only the favouring of that solid keeps this from counting. How much of it would form wasn't calculated. The precursor's carbon has no sink in the model's main runs, so any that stays shuts the face, and limits the growth by assumption. A lack of deposition by the precursor alone, or a window's upper end, is therefore no sign that it's stable. In the other limit, if its carbon can also become graphite with no barrier, which may be too easy, the precursor alone first goes on depositing at 250 °C in rev-vdW-DF2. Only bare C atoms and chains become graphite, so any other fragments can jam the face, and delay that by over 100 K. Each functional takes free Co(Me-amd)2 at its own lowest spin, with 1 unpaired electron in rev-vdW-DF2, but 3 in r²SCAN+rVV10. On the face they all began from rev-vdW-DF2's spin, so one that favours another may bind it too weakly, by up to several tenths of an eV. Near or below the simulated amounts of C*, DFT's layers rebuild the face or react, so their saturation is unsure, and a real face may go on reacting.", "r²SCAN+rVV10": 323.0}, {"member": "Co(acac)2", "note": "None up to 923 K in rev-vdW-DF2, r²SCAN+rVV10, optB88-vdW and RPBE. How much of it would form wasn't calculated. With no Hubbard U, rev-vdW-DF2 forms CoO from its elements with a static energy of -1.58 eV, 32% less in size than r²SCAN+rVV10's -2.33, so it may miss an oxide. The precursor's carbon has no sink in the model's main runs, so any that stays shuts the face, and limits the growth by assumption. A lack of deposition by the precursor alone, or a window's upper end, is therefore no sign that it's stable. In the other limit, if its carbon can also become graphite with no barrier, which may be too easy, the precursor alone first goes on depositing at 150 °C in rev-vdW-DF2. Only bare C atoms and chains become graphite, so any other fragments can jam the face, and delay that by over 100 K. Each functional takes free Co(acac)2 at its own lowest spin, with 1 unpaired electron in rev-vdW-DF2, but 3 in r²SCAN+rVV10. On the face they all began from rev-vdW-DF2's spin, so one that favours another may bind it too weakly, by up to several tenths of an eV. Near or below the simulated amounts of C*, DFT's layers rebuild the face or react, so their saturation is unsure, and a real face may go on reacting."}, {"member": "Co(acac)3", "note": "None up to 923 K in rev-vdW-DF2, r²SCAN+rVV10, optB88-vdW and RPBE. How much of it would form wasn't calculated. With no Hubbard U, rev-vdW-DF2 forms CoO from its elements with a static energy of -1.58 eV, 32% less in size than r²SCAN+rVV10's -2.33, so it may miss an oxide. As the precursor lands, a ligand already lets go of much of its hold on the metal, so its binding includes that, and its first barriers aren't those of the whole molecule. Whether a search finds such a form is partly chance, and can make similar precursors' binding differ by over 2 eV. The precursor's carbon has no sink in the model's main runs, so any that stays shuts the face, and limits the growth by assumption. A lack of deposition by the precursor alone, or a window's upper end, is therefore no sign that it's stable. In the other limit, if its carbon can also become graphite with no barrier, which may be too easy, the precursor alone first goes on depositing at 175 °C in rev-vdW-DF2. Only bare C atoms and chains become graphite, so any other fragments can jam the face, and delay that by over 100 K. At 275 °C in r²SCAN+rVV10 the cycles don't settle, but swing, and their mean is given. Such swings need the model's uniform layer, and may not be real. Near or below the simulated amounts of C*, DFT's layers rebuild the face or react, so their saturation is unsure, and a real face may go on reacting."}, {"member": "Co(iPr-amd)2", "note": "None up to 923 K in rev-vdW-DF2, r²SCAN+rVV10, optB88-vdW and RPBE. The cycles already deposit from 498 K in r²SCAN+rVV10 (solid C), and only the favouring of that solid keeps this from counting. How much of it would form wasn't calculated. As the precursor lands, a ligand already lets go of much of its hold on the metal, so its binding includes that, and its first barriers aren't those of the whole molecule. Whether a search finds such a form is partly chance, and can make similar precursors' binding differ by over 2 eV. The precursor's carbon has no sink in the model's main runs, so any that stays shuts the face, and limits the growth by assumption. A lack of deposition by the precursor alone, or a window's upper end, is therefore no sign that it's stable. In the other limit, if its carbon can also become graphite with no barrier, which may be too easy, the precursor alone first goes on depositing at 375 °C in rev-vdW-DF2. Only bare C atoms and chains become graphite, so any other fragments can jam the face, and delay that by over 100 K. Each functional takes free Co(iPr-amd)2 at its own lowest spin, with 1 unpaired electron in rev-vdW-DF2, but 3 in r²SCAN+rVV10 and 3 in RPBE. On the face they all began from rev-vdW-DF2's spin, so one that favours another may bind it too weakly, by up to several tenths of an eV. Near or below the simulated amounts of C*, DFT's layers rebuild the face or react, so their saturation is unsure, and a real face may go on reacting."}, {"member": "Co(tmeda)Cl2", "note": "None up to 923 K in rev-vdW-DF2, optB88-vdW and RPBE. The precursor's carbon has no sink in the model's main runs, so any that stays shuts the face, and limits the growth by assumption. A lack of deposition by the precursor alone, or a window's upper end, is therefore no sign that it's stable. In the other limit, if its carbon can also become graphite with no barrier, which may be too easy, the precursor alone still stops up to 650 °C in rev-vdW-DF2. Other residues, or fragments that don't reach bare C, can still shut the face, so that is no sign of stability either. Near or below the simulated amounts of C*, DFT's layers rebuild the face or react, so their saturation is unsure, and a real face may go on reacting.", "r²SCAN+rVV10": 698.0}, {"member": "Co2(CO)8", "note": "None up to 923 K in RPBE. Perhaps lower in rev-vdW-DF2, r²SCAN+rVV10 and optB88-vdW. The cycles already deposit from 323 K in RPBE (solid C), and only the favouring of that solid keeps this from counting. How much of it would form wasn't calculated. With no Hubbard U, rev-vdW-DF2 forms CoO from its elements with a static energy of -1.58 eV, 32% less in size than r²SCAN+rVV10's -2.33, so it may miss an oxide. The precursor's carbon has no sink in the model's main runs, so any that stays shuts the face, and limits the growth by assumption. A lack of deposition by the precursor alone, or a window's upper end, is therefore no sign that it's stable. In the other limit, if its carbon can also become graphite with no barrier, which may be too easy, the precursor alone first goes on depositing at 50 °C in rev-vdW-DF2. Only bare C atoms and chains become graphite, so any other fragments can jam the face, and delay that by over 100 K. Near or below the simulated amounts of C*, DFT's layers rebuild the face or react, so their saturation is unsure, and a real face may go on reacting.", "rev-vdW-DF2": 323.0, "r²SCAN+rVV10": 323.0, "optB88-vdW": 323.0}, {"member": "CoCl2", "note": "None up to 923 K in RPBE. For this halide the functionals may err downhill. rev-vdW-DF2's enthalpy of 1/2 [CoCl2]2(g) → Co(s) + Cl2(g) at 25 °C is 0.99 eV, 40% under ωB97M-V's 1.66 (which uses the metal's measured sublimation), and optB88-vdW's is near it. So their growth, above all by the precursor alone, may be false or begin too cold. In rev-vdW-DF2 CoCl2's dose is over 10,000 times its vapour pressure at 50 to 225 °C, so it would probably just condense there. The model doesn't let it, so any growth there may be false. Near or below the simulated amounts of C*, DFT's layers rebuild the face or react, so their saturation is unsure, and a real face may go on reacting.", "rev-vdW-DF2": 573.0, "r²SCAN+rVV10": 698.0, "optB88-vdW": 623.0}, {"member": "CoCp(CO)2", "note": "None up to 923 K in rev-vdW-DF2, r²SCAN+rVV10, optB88-vdW and RPBE. The cycles already deposit from 373 K in rev-vdW-DF2 (solid C), 348 K in r²SCAN+rVV10 (solid C), 573 K in optB88-vdW (solid C) and 823 K in RPBE (solid C), and only the favouring of that solid keeps this from counting. How much of it would form wasn't calculated. With no Hubbard U, rev-vdW-DF2 forms CoO from its elements with a static energy of -1.58 eV, 32% less in size than r²SCAN+rVV10's -2.33, so it may miss an oxide. The precursor's carbon has no sink in the model's main runs, so any that stays shuts the face, and limits the growth by assumption. A lack of deposition by the precursor alone, or a window's upper end, is therefore no sign that it's stable. In the other limit, if its carbon can also become graphite with no barrier, which may be too easy, the precursor alone first goes on depositing at 225 °C in rev-vdW-DF2. Only bare C atoms and chains become graphite, so any other fragments can jam the face, and delay that by over 100 K. At 250 to 275 °C in rev-vdW-DF2; 275 °C in r²SCAN+rVV10 the cycles don't settle, but swing, and their mean is given. Such swings need the model's uniform layer, and may not be real. Near or below the simulated amounts of C*, DFT's layers rebuild the face or react, so their saturation is unsure, and a real face may go on reacting."}, {"member": "CoCp2", "note": "None up to 923 K in rev-vdW-DF2, r²SCAN+rVV10, optB88-vdW and RPBE. The cycles already deposit from 323 K in rev-vdW-DF2 (solid C), 348 K in r²SCAN+rVV10 (solid C) and 323 K in optB88-vdW (solid C), and only the favouring of that solid keeps this from counting. How much of it would form wasn't calculated. The precursor's carbon has no sink in the model's main runs, so any that stays shuts the face, and limits the growth by assumption. A lack of deposition by the precursor alone, or a window's upper end, is therefore no sign that it's stable. In the other limit, if its carbon can also become graphite with no barrier, which may be too easy, the precursor alone first goes on depositing at 200 °C in rev-vdW-DF2. Only bare C atoms and chains become graphite, so any other fragments can jam the face, and delay that by over 100 K. At 100 °C in r²SCAN+rVV10 the cycles don't settle, but swing, and their mean is given. Such swings need the model's uniform layer, and may not be real. Near or below the simulated amounts of C*, DFT's layers rebuild the face or react, so their saturation is unsure, and a real face may go on reacting."}, {"member": "CoH(PF3)4", "note": "None up to 923 K in rev-vdW-DF2 and RPBE. Perhaps lower in r²SCAN+rVV10 and optB88-vdW. The cycles already deposit from 373 K in rev-vdW-DF2 (solid C), and only the favouring of that solid keeps this from counting. How much of it would form wasn't calculated. Growth counts as self-limited at 250 to 300 °C in r²SCAN+rVV10, though it's unlimited at a lower temperature. Only thresholds tell the two apart, so it may still rise in step with the dose. ", "r²SCAN+rVV10": 323.0, "optB88-vdW": 323.0}], "agreement": {"all methods but RPBE": {"on_each_member's_sign": {"agree": 3, "disagree": 0}, "on_each_pair's_order": {"agree": 2, "disagree": 0, "too_close_to_tell": 1}}, "all methods": {"on_each_member's_sign": {"agree": 3, "disagree": 0}, "on_each_pair's_order": {"agree": 2, "disagree": 0, "too_close_to_tell": 1}}, "optB88-vdW against r²SCAN+rVV10": {"on_each_member's_sign": {"agree": 3, "disagree": 0}, "on_each_pair's_order": {"agree": 2, "disagree": 0, "too_close_to_tell": 1}, "mean_absolute_difference_as_percent_of_the_mean_size": 5.6, "mean_absolute_difference_in_changes_between_members_as_percent_of_their_mean_size": 20.0}, "rev-vdW-DF2 against r²SCAN+rVV10": {"on_each_member's_sign": {"agree": 2, "disagree": 0}, "on_each_pair's_order": {"agree": 1, "disagree": 0}, "mean_difference": -62.5, "mean_absolute_difference_as_percent_of_the_mean_size": 12.2, "mean_absolute_difference_in_changes_between_members_as_percent_of_their_mean_size": 33.3}}}, {"quantity": "the lowest temperature at which the precursor by itself goes on depositing its metal, or a carbide, nitride, oxide or phosphide of it, in K", "methods_and_checks": ["Our own mean-field simulations of thermal ALD on one face of the film, every 25 °C from 50 to 650 °C, with rate constants from plane-wave DFT: rev-vdW-DF2's structures and vibrations, and each functional's single points. Doses are 10 Pa of the precursor for 2 s and 100 Pa of each co-reactant for 10 s. optB88-vdW is close kin to rev-vdW-DF2, and RPBE has no dispersion, which can give a molecule a false barrier to landing. The model has only the film's own surface and buries free carbon only where a quantity says so, so it can miss the decomposition that ends a real window. It assumes that by-products never return, so that an uphill cycle can run, that a dose of Si or B limits itself, and that just one layer of a compound film can react in a cycle, and mixes freely. It also assumes that H and a co-reactant's own species don't crowd the precursor's, though in DFT's layers they do. Many windows rest on that, so a note gives rev-vdW-DF2's value with shared crowding where it differs. Each cycle has its own list of steps, whose choice can change a carbon-bearing precursor's growth hundreds of times, and decide whether there is any. A full layer can jam, since a step's products need their whole size in it, which can give a false lack of growth. Growth can be very sensitive to those sizes: making one residue 7% smaller cut one cycle's a hundredfold, and giving fragments that differ only in H their own sizes, in place of one, moved some onsets by over 200 K, in several functionals alike. Growth counts as the film's where it's near its composition, the precursor doesn't go on depositing with its residues, and no one foreign solid stays favoured, with over one atom a nm² of its foreign elements on the face, through all the doses (in unlimited growth, the precursor's) of the last cycle, or of most of the last ones where they swing. One usually is after some dose, so a real film may be impure. Growth doesn't count as self-limited where a longer dose of the precursor, or of a co-reactant with Al or Zn, was found to raise the deposit steeply, to several layers. All four functionals put every checked deposition from a halide, a carbonyl or RuO4 too far uphill, by about half of its enthalpy's mean size, so a lack of growth, or etching, may be false even where they agree. This model missed our pass mark against published processes (70% of each outcome right, and temperatures within 50 K, better than guessing their median and 75% in order). So did an earlier version, whose cases guided its changes. It ran at its own doses, on flat faces, and is fitted to no case, but wasn't built blind to any. Growth counted, self-limited or not, at any temperature that the paper tried, unless one foreign solid stayed favoured. The figures are rev-vdW-DF2's. Its new cases are too few for a pass. Of 6 processes that grew the metal, it grew it in 3, but all of those are just old cases with one more dose. In 6 that grew an oxide or a nitride, it grew no metal, but nothing else either. For 7 precursors, its temperatures of decomposition were a mean 219 K from the published ones (42% of the absolute temperature; +162 K with its sign), or 120 K (23%; +40 K) if their carbon can become graphite, against 85 K for guessing their median. Many of the published ones are only upper bounds, and one is disputed. On the old cases, which are no test of the changes, it grew the metal in 19 of the 24 that did (RPBE in 4, and rev-vdW-DF2 in 2 if every adsorbate crowds every other), and wrongly in 3 of the 11 that didn't. It was off by 78 K (16%; +58 K) in 18 lowest reported temperatures of growth, against 47 K for guessing, and by 267 K (50%; +255 K) in 8 of decomposition, or 126 K (24%; +37 K) with graphite, against 86 K. Temperatures outside 50 to 650 °C count as those ends, and without graphite 9 of the 15 precursors didn't decompose below 650 °C. Most of the processes that grew the metal burn the ligands of Ru, Rh or Ir, and none confirms the model's growth from a chloride, or of a silicide or an aluminide. The model also missed our pass mark on published processes for Co, Cu, Ni, Pt, W and four nitrides, with no silicide or aluminide among them. They were listed beforehand, but the model was then changed after runs on closely related cycles, and a few weren't calculated. In rev-vdW-DF2 it grew the metal in 13 of 15 that did (7 if every adsorbate crowds every other, and 4 in RPBE), though two of those were only a Cu precursor's own decomposition. The count stayed at 13 until more of nitrogen's steps were added, which made it 14, but that came after these results had been seen, so the gain is no test. It grew the metal in just 2 of 12 more that had been set aside as poorer tests. It grew a conducting nitride in 2 of 10 that did, and only from 450 °C. Of 28 that gave an oxide, another nitride or nothing, it wrongly grew the conductor in 11 (4 with that crowding), and nothing in 14. With O₂ or O₃ as the only co-reactant, all 12 processes of Co, Cu, Ni and W really gave oxides, but it gave the metal in 7. It was off by a mean 122 K (23% of the absolute temperature; +89 K with its sign) in 11 lowest reported temperatures of growth, most of all on the nitrides, against 79 K for guessing their median. In 11 temperatures of decomposition, many only bounds and none on Cu or Ni, it was off by 264 K (51%; +264 K), or 135 K (26%; +84 K) with graphite, against 66 K. Those figures count as 650 °C the 2 that didn't grow below that, and the 7 that didn't decompose (1 with graphite)."], "members": [{"member": "Co(CH2CHCH2)(CO)3", "note": "No temperature can be given in rev-vdW-DF2, optB88-vdW and RPBE. With shared crowding, 748 K. With no Hubbard U, rev-vdW-DF2 forms CoO from its elements with a static energy of -1.58 eV, 32% less in size than r²SCAN+rVV10's -2.33, so it may miss an oxide. The precursor's carbon has no sink in the model's main runs, so any that stays shuts the face, and limits the growth by assumption. A lack of deposition by the precursor alone, or a window's upper end, is therefore no sign that it's stable. In the other limit, if its carbon can also become graphite with no barrier, which may be too easy, the precursor alone first goes on depositing at 100 °C in rev-vdW-DF2. Only bare C atoms and chains become graphite, so any other fragments can jam the face, and delay that by over 100 K. Near or below the simulated amounts of C*, DFT's layers rebuild the face or react, so their saturation is unsure, and a real face may go on reacting."}, {"member": "Co(CO)3(NO)", "note": "No temperature can be given in RPBE. With no Hubbard U, rev-vdW-DF2 forms CoO from its elements with a static energy of -1.58 eV, 32% less in size than r²SCAN+rVV10's -2.33, so it may miss an oxide. The precursor's carbon has no sink in the model's main runs, so any that stays shuts the face, and limits the growth by assumption. A lack of deposition by the precursor alone, or a window's upper end, is therefore no sign that it's stable. In the other limit, if its carbon can also become graphite with no barrier, which may be too easy, the precursor alone first goes on depositing at 225 °C in rev-vdW-DF2. Only bare C atoms and chains become graphite, so any other fragments can jam the face, and delay that by over 100 K. Near or below the simulated amounts of C*, DFT's layers rebuild the face or react, so their saturation is unsure, and a real face may go on reacting.", "rev-vdW-DF2": 498.0, "r²SCAN+rVV10": 448.0, "optB88-vdW": 498.0}, {"member": "Co(EtCp)2", "note": "No temperature can be given in rev-vdW-DF2, r²SCAN+rVV10, optB88-vdW and RPBE. The precursor's carbon has no sink in the model's main runs, so any that stays shuts the face, and limits the growth by assumption. A lack of deposition by the precursor alone, or a window's upper end, is therefore no sign that it's stable. In the other limit, if its carbon can also become graphite with no barrier, which may be too easy, the precursor alone first goes on depositing at 200 °C in rev-vdW-DF2. Only bare C atoms and chains become graphite, so any other fragments can jam the face, and delay that by over 100 K. Near or below the simulated amounts of C*, DFT's layers rebuild the face or react, so their saturation is unsure, and a real face may go on reacting."}, {"member": "Co(Me-amd)2", "note": "No temperature can be given in rev-vdW-DF2, r²SCAN+rVV10, optB88-vdW and RPBE. The precursor's carbon has no sink in the model's main runs, so any that stays shuts the face, and limits the growth by assumption. A lack of deposition by the precursor alone, or a window's upper end, is therefore no sign that it's stable. In the other limit, if its carbon can also become graphite with no barrier, which may be too easy, the precursor alone first goes on depositing at 250 °C in rev-vdW-DF2. Only bare C atoms and chains become graphite, so any other fragments can jam the face, and delay that by over 100 K. Each functional takes free Co(Me-amd)2 at its own lowest spin, with 1 unpaired electron in rev-vdW-DF2, but 3 in r²SCAN+rVV10. On the face they all began from rev-vdW-DF2's spin, so one that favours another may bind it too weakly, by up to several tenths of an eV. Near or below the simulated amounts of C*, DFT's layers rebuild the face or react, so their saturation is unsure, and a real face may go on reacting."}, {"member": "Co(acac)2", "note": "No temperature can be given in rev-vdW-DF2, r²SCAN+rVV10, optB88-vdW and RPBE. With no Hubbard U, rev-vdW-DF2 forms CoO from its elements with a static energy of -1.58 eV, 32% less in size than r²SCAN+rVV10's -2.33, so it may miss an oxide. The precursor's carbon has no sink in the model's main runs, so any that stays shuts the face, and limits the growth by assumption. A lack of deposition by the precursor alone, or a window's upper end, is therefore no sign that it's stable. In the other limit, if its carbon can also become graphite with no barrier, which may be too easy, the precursor alone first goes on depositing at 150 °C in rev-vdW-DF2. Only bare C atoms and chains become graphite, so any other fragments can jam the face, and delay that by over 100 K. Each functional takes free Co(acac)2 at its own lowest spin, with 1 unpaired electron in rev-vdW-DF2, but 3 in r²SCAN+rVV10. On the face they all began from rev-vdW-DF2's spin, so one that favours another may bind it too weakly, by up to several tenths of an eV. Near or below the simulated amounts of C*, DFT's layers rebuild the face or react, so their saturation is unsure, and a real face may go on reacting."}, {"member": "Co(acac)3", "note": "No temperature can be given in rev-vdW-DF2, r²SCAN+rVV10, optB88-vdW and RPBE. With no Hubbard U, rev-vdW-DF2 forms CoO from its elements with a static energy of -1.58 eV, 32% less in size than r²SCAN+rVV10's -2.33, so it may miss an oxide. As the precursor lands, a ligand already lets go of much of its hold on the metal, so its binding includes that, and its first barriers aren't those of the whole molecule. Whether a search finds such a form is partly chance, and can make similar precursors' binding differ by over 2 eV. The precursor's carbon has no sink in the model's main runs, so any that stays shuts the face, and limits the growth by assumption. A lack of deposition by the precursor alone, or a window's upper end, is therefore no sign that it's stable. In the other limit, if its carbon can also become graphite with no barrier, which may be too easy, the precursor alone first goes on depositing at 175 °C in rev-vdW-DF2. Only bare C atoms and chains become graphite, so any other fragments can jam the face, and delay that by over 100 K. Near or below the simulated amounts of C*, DFT's layers rebuild the face or react, so their saturation is unsure, and a real face may go on reacting."}, {"member": "Co(iPr-amd)2", "note": "No temperature can be given in rev-vdW-DF2, r²SCAN+rVV10, optB88-vdW and RPBE. As the precursor lands, a ligand already lets go of much of its hold on the metal, so its binding includes that, and its first barriers aren't those of the whole molecule. Whether a search finds such a form is partly chance, and can make similar precursors' binding differ by over 2 eV. The precursor's carbon has no sink in the model's main runs, so any that stays shuts the face, and limits the growth by assumption. A lack of deposition by the precursor alone, or a window's upper end, is therefore no sign that it's stable. In the other limit, if its carbon can also become graphite with no barrier, which may be too easy, the precursor alone first goes on depositing at 375 °C in rev-vdW-DF2. Only bare C atoms and chains become graphite, so any other fragments can jam the face, and delay that by over 100 K. Each functional takes free Co(iPr-amd)2 at its own lowest spin, with 1 unpaired electron in rev-vdW-DF2, but 3 in r²SCAN+rVV10 and 3 in RPBE. On the face they all began from rev-vdW-DF2's spin, so one that favours another may bind it too weakly, by up to several tenths of an eV. Near or below the simulated amounts of C*, DFT's layers rebuild the face or react, so their saturation is unsure, and a real face may go on reacting."}, {"member": "Co(tmeda)Cl2", "note": "No temperature can be given in rev-vdW-DF2, r²SCAN+rVV10, optB88-vdW and RPBE. The precursor's carbon has no sink in the model's main runs, so any that stays shuts the face, and limits the growth by assumption. A lack of deposition by the precursor alone, or a window's upper end, is therefore no sign that it's stable. In the other limit, if its carbon can also become graphite with no barrier, which may be too easy, the precursor alone still stops up to 650 °C in rev-vdW-DF2. Other residues, or fragments that don't reach bare C, can still shut the face, so that is no sign of stability either. Near or below the simulated amounts of C*, DFT's layers rebuild the face or react, so their saturation is unsure, and a real face may go on reacting."}, {"member": "Co2(CO)8", "note": "Perhaps lower in rev-vdW-DF2, r²SCAN+rVV10, optB88-vdW and RPBE. With no Hubbard U, rev-vdW-DF2 forms CoO from its elements with a static energy of -1.58 eV, 32% less in size than r²SCAN+rVV10's -2.33, so it may miss an oxide. The precursor's carbon has no sink in the model's main runs, so any that stays shuts the face, and limits the growth by assumption. A lack of deposition by the precursor alone, or a window's upper end, is therefore no sign that it's stable. In the other limit, if its carbon can also become graphite with no barrier, which may be too easy, the precursor alone first goes on depositing at 50 °C in rev-vdW-DF2. Only bare C atoms and chains become graphite, so any other fragments can jam the face, and delay that by over 100 K. Near or below the simulated amounts of C*, DFT's layers rebuild the face or react, so their saturation is unsure, and a real face may go on reacting.", "rev-vdW-DF2": 323.0, "r²SCAN+rVV10": 323.0, "optB88-vdW": 323.0, "RPBE": 323.0}, {"member": "CoCl2", "note": "None up to 923 K in r²SCAN+rVV10 and RPBE. For this halide the functionals may err downhill. rev-vdW-DF2's enthalpy of 1/2 [CoCl2]2(g) → Co(s) + Cl2(g) at 25 °C is 0.99 eV, 40% under ωB97M-V's 1.66 (which uses the metal's measured sublimation), and optB88-vdW's is near it. So their growth, above all by the precursor alone, may be false or begin too cold. In rev-vdW-DF2 CoCl2's dose is over 10,000 times its vapour pressure at 50 to 225 °C, so it would probably just condense there. The model doesn't let it, so any growth there may be false.", "rev-vdW-DF2": 573.0, "optB88-vdW": 623.0}, {"member": "CoCp(CO)2", "note": "No temperature can be given in rev-vdW-DF2, r²SCAN+rVV10, optB88-vdW and RPBE. With no Hubbard U, rev-vdW-DF2 forms CoO from its elements with a static energy of -1.58 eV, 32% less in size than r²SCAN+rVV10's -2.33, so it may miss an oxide. The precursor's carbon has no sink in the model's main runs, so any that stays shuts the face, and limits the growth by assumption. A lack of deposition by the precursor alone, or a window's upper end, is therefore no sign that it's stable. In the other limit, if its carbon can also become graphite with no barrier, which may be too easy, the precursor alone first goes on depositing at 225 °C in rev-vdW-DF2. Only bare C atoms and chains become graphite, so any other fragments can jam the face, and delay that by over 100 K. Near or below the simulated amounts of C*, DFT's layers rebuild the face or react, so their saturation is unsure, and a real face may go on reacting."}, {"member": "CoCp2", "note": "No temperature can be given in rev-vdW-DF2, r²SCAN+rVV10, optB88-vdW and RPBE. The precursor's carbon has no sink in the model's main runs, so any that stays shuts the face, and limits the growth by assumption. A lack of deposition by the precursor alone, or a window's upper end, is therefore no sign that it's stable. In the other limit, if its carbon can also become graphite with no barrier, which may be too easy, the precursor alone first goes on depositing at 200 °C in rev-vdW-DF2. Only bare C atoms and chains become graphite, so any other fragments can jam the face, and delay that by over 100 K. Near or below the simulated amounts of C*, DFT's layers rebuild the face or react, so their saturation is unsure, and a real face may go on reacting."}, {"member": "CoH(PF3)4", "note": "None up to 923 K in RPBE. Perhaps lower in optB88-vdW.", "rev-vdW-DF2": 348.0, "r²SCAN+rVV10": 573.0, "optB88-vdW": 323.0}]}, {"quantity": "the lowest temperature at which one dose of the precursor by itself leaves a C atom a nm² in broken ligands, in K", "methods_and_checks": ["Our own mean-field simulations of thermal ALD on one face of the film, every 25 °C from 50 to 650 °C, with rate constants from plane-wave DFT: rev-vdW-DF2's structures and vibrations, and each functional's single points. Doses are 10 Pa of the precursor for 2 s and 100 Pa of each co-reactant for 10 s. optB88-vdW is close kin to rev-vdW-DF2, and RPBE has no dispersion, which can give a molecule a false barrier to landing. The model has only the film's own surface and buries free carbon only where a quantity says so, so it can miss the decomposition that ends a real window. It assumes that by-products never return, so that an uphill cycle can run, that a dose of Si or B limits itself, and that just one layer of a compound film can react in a cycle, and mixes freely. It also assumes that H and a co-reactant's own species don't crowd the precursor's, though in DFT's layers they do. Many windows rest on that, so a note gives rev-vdW-DF2's value with shared crowding where it differs. Each cycle has its own list of steps, whose choice can change a carbon-bearing precursor's growth hundreds of times, and decide whether there is any. A full layer can jam, since a step's products need their whole size in it, which can give a false lack of growth. Growth can be very sensitive to those sizes: making one residue 7% smaller cut one cycle's a hundredfold, and giving fragments that differ only in H their own sizes, in place of one, moved some onsets by over 200 K, in several functionals alike. Growth counts as the film's where it's near its composition, the precursor doesn't go on depositing with its residues, and no one foreign solid stays favoured, with over one atom a nm² of its foreign elements on the face, through all the doses (in unlimited growth, the precursor's) of the last cycle, or of most of the last ones where they swing. One usually is after some dose, so a real film may be impure. Growth doesn't count as self-limited where a longer dose of the precursor, or of a co-reactant with Al or Zn, was found to raise the deposit steeply, to several layers. All four functionals put every checked deposition from a halide, a carbonyl or RuO4 too far uphill, by about half of its enthalpy's mean size, so a lack of growth, or etching, may be false even where they agree. This model missed our pass mark against published processes (70% of each outcome right, and temperatures within 50 K, better than guessing their median and 75% in order). So did an earlier version, whose cases guided its changes. It ran at its own doses, on flat faces, and is fitted to no case, but wasn't built blind to any. Growth counted, self-limited or not, at any temperature that the paper tried, unless one foreign solid stayed favoured. The figures are rev-vdW-DF2's. Its new cases are too few for a pass. Of 6 processes that grew the metal, it grew it in 3, but all of those are just old cases with one more dose. In 6 that grew an oxide or a nitride, it grew no metal, but nothing else either. For 7 precursors, its temperatures of decomposition were a mean 219 K from the published ones (42% of the absolute temperature; +162 K with its sign), or 120 K (23%; +40 K) if their carbon can become graphite, against 85 K for guessing their median. Many of the published ones are only upper bounds, and one is disputed. On the old cases, which are no test of the changes, it grew the metal in 19 of the 24 that did (RPBE in 4, and rev-vdW-DF2 in 2 if every adsorbate crowds every other), and wrongly in 3 of the 11 that didn't. It was off by 78 K (16%; +58 K) in 18 lowest reported temperatures of growth, against 47 K for guessing, and by 267 K (50%; +255 K) in 8 of decomposition, or 126 K (24%; +37 K) with graphite, against 86 K. Temperatures outside 50 to 650 °C count as those ends, and without graphite 9 of the 15 precursors didn't decompose below 650 °C. Most of the processes that grew the metal burn the ligands of Ru, Rh or Ir, and none confirms the model's growth from a chloride, or of a silicide or an aluminide. The model also missed our pass mark on published processes for Co, Cu, Ni, Pt, W and four nitrides, with no silicide or aluminide among them. They were listed beforehand, but the model was then changed after runs on closely related cycles, and a few weren't calculated. In rev-vdW-DF2 it grew the metal in 13 of 15 that did (7 if every adsorbate crowds every other, and 4 in RPBE), though two of those were only a Cu precursor's own decomposition. The count stayed at 13 until more of nitrogen's steps were added, which made it 14, but that came after these results had been seen, so the gain is no test. It grew the metal in just 2 of 12 more that had been set aside as poorer tests. It grew a conducting nitride in 2 of 10 that did, and only from 450 °C. Of 28 that gave an oxide, another nitride or nothing, it wrongly grew the conductor in 11 (4 with that crowding), and nothing in 14. With O₂ or O₃ as the only co-reactant, all 12 processes of Co, Cu, Ni and W really gave oxides, but it gave the metal in 7. It was off by a mean 122 K (23% of the absolute temperature; +89 K with its sign) in 11 lowest reported temperatures of growth, most of all on the nitrides, against 79 K for guessing their median. In 11 temperatures of decomposition, many only bounds and none on Cu or Ni, it was off by 264 K (51%; +264 K), or 135 K (26%; +84 K) with graphite, against 66 K. Those figures count as 650 °C the 2 that didn't grow below that, and the 7 that didn't decompose (1 with graphite)."], "members": [{"member": "Co(CH2CHCH2)(CO)3", "note": "Perhaps lower in rev-vdW-DF2, r²SCAN+rVV10, optB88-vdW and RPBE. With no Hubbard U, rev-vdW-DF2 forms CoO from its elements with a static energy of -1.58 eV, 32% less in size than r²SCAN+rVV10's -2.33, so it may miss an oxide. The precursor's carbon has no sink in the model's main runs, so any that stays shuts the face, and limits the growth by assumption. A lack of deposition by the precursor alone, or a window's upper end, is therefore no sign that it's stable. In the other limit, if its carbon can also become graphite with no barrier, which may be too easy, the precursor alone first goes on depositing at 100 °C in rev-vdW-DF2. Only bare C atoms and chains become graphite, so any other fragments can jam the face, and delay that by over 100 K. Near or below the simulated amounts of C*, DFT's layers rebuild the face or react, so their saturation is unsure, and a real face may go on reacting.", "rev-vdW-DF2": 323.0, "r²SCAN+rVV10": 323.0, "optB88-vdW": 323.0, "RPBE": 323.0}, {"member": "Co(CO)3(NO)", "note": "None up to 923 K in rev-vdW-DF2, r²SCAN+rVV10, optB88-vdW and RPBE. In optB88-vdW it may lie at a temperature above 673 K whose equations couldn't be integrated. With no Hubbard U, rev-vdW-DF2 forms CoO from its elements with a static energy of -1.58 eV, 32% less in size than r²SCAN+rVV10's -2.33, so it may miss an oxide. The precursor's carbon has no sink in the model's main runs, so any that stays shuts the face, and limits the growth by assumption. A lack of deposition by the precursor alone, or a window's upper end, is therefore no sign that it's stable. In the other limit, if its carbon can also become graphite with no barrier, which may be too easy, the precursor alone first goes on depositing at 225 °C in rev-vdW-DF2. Only bare C atoms and chains become graphite, so any other fragments can jam the face, and delay that by over 100 K. Near or below the simulated amounts of C*, DFT's layers rebuild the face or react, so their saturation is unsure, and a real face may go on reacting."}, {"member": "Co(EtCp)2", "note": "None up to 923 K in RPBE. Perhaps lower in rev-vdW-DF2, r²SCAN+rVV10 and optB88-vdW. The precursor's carbon has no sink in the model's main runs, so any that stays shuts the face, and limits the growth by assumption. A lack of deposition by the precursor alone, or a window's upper end, is therefore no sign that it's stable. In the other limit, if its carbon can also become graphite with no barrier, which may be too easy, the precursor alone first goes on depositing at 200 °C in rev-vdW-DF2. Only bare C atoms and chains become graphite, so any other fragments can jam the face, and delay that by over 100 K. Near or below the simulated amounts of C*, DFT's layers rebuild the face or react, so their saturation is unsure, and a real face may go on reacting.", "rev-vdW-DF2": 323.0, "r²SCAN+rVV10": 323.0, "optB88-vdW": 323.0}, {"member": "Co(Me-amd)2", "note": "None up to 923 K in RPBE. Perhaps lower in rev-vdW-DF2, r²SCAN+rVV10 and optB88-vdW. The precursor's carbon has no sink in the model's main runs, so any that stays shuts the face, and limits the growth by assumption. A lack of deposition by the precursor alone, or a window's upper end, is therefore no sign that it's stable. In the other limit, if its carbon can also become graphite with no barrier, which may be too easy, the precursor alone first goes on depositing at 250 °C in rev-vdW-DF2. Only bare C atoms and chains become graphite, so any other fragments can jam the face, and delay that by over 100 K. Each functional takes free Co(Me-amd)2 at its own lowest spin, with 1 unpaired electron in rev-vdW-DF2, but 3 in r²SCAN+rVV10. On the face they all began from rev-vdW-DF2's spin, so one that favours another may bind it too weakly, by up to several tenths of an eV. Near or below the simulated amounts of C*, DFT's layers rebuild the face or react, so their saturation is unsure, and a real face may go on reacting.", "rev-vdW-DF2": 323.0, "r²SCAN+rVV10": 323.0, "optB88-vdW": 323.0}, {"member": "Co(acac)2", "note": "None up to 923 K in RPBE. Perhaps lower in rev-vdW-DF2, r²SCAN+rVV10 and optB88-vdW. With no Hubbard U, rev-vdW-DF2 forms CoO from its elements with a static energy of -1.58 eV, 32% less in size than r²SCAN+rVV10's -2.33, so it may miss an oxide. The precursor's carbon has no sink in the model's main runs, so any that stays shuts the face, and limits the growth by assumption. A lack of deposition by the precursor alone, or a window's upper end, is therefore no sign that it's stable. In the other limit, if its carbon can also become graphite with no barrier, which may be too easy, the precursor alone first goes on depositing at 150 °C in rev-vdW-DF2. Only bare C atoms and chains become graphite, so any other fragments can jam the face, and delay that by over 100 K. Each functional takes free Co(acac)2 at its own lowest spin, with 1 unpaired electron in rev-vdW-DF2, but 3 in r²SCAN+rVV10. On the face they all began from rev-vdW-DF2's spin, so one that favours another may bind it too weakly, by up to several tenths of an eV. Near or below the simulated amounts of C*, DFT's layers rebuild the face or react, so their saturation is unsure, and a real face may go on reacting.", "rev-vdW-DF2": 323.0, "r²SCAN+rVV10": 323.0, "optB88-vdW": 323.0}, {"member": "Co(acac)3", "note": "None up to 923 K in RPBE. Perhaps lower in rev-vdW-DF2, r²SCAN+rVV10 and optB88-vdW. With no Hubbard U, rev-vdW-DF2 forms CoO from its elements with a static energy of -1.58 eV, 32% less in size than r²SCAN+rVV10's -2.33, so it may miss an oxide. As the precursor lands, a ligand already lets go of much of its hold on the metal, so its binding includes that, and its first barriers aren't those of the whole molecule. Whether a search finds such a form is partly chance, and can make similar precursors' binding differ by over 2 eV. The precursor's carbon has no sink in the model's main runs, so any that stays shuts the face, and limits the growth by assumption. A lack of deposition by the precursor alone, or a window's upper end, is therefore no sign that it's stable. In the other limit, if its carbon can also become graphite with no barrier, which may be too easy, the precursor alone first goes on depositing at 175 °C in rev-vdW-DF2. Only bare C atoms and chains become graphite, so any other fragments can jam the face, and delay that by over 100 K. Near or below the simulated amounts of C*, DFT's layers rebuild the face or react, so their saturation is unsure, and a real face may go on reacting.", "rev-vdW-DF2": 323.0, "r²SCAN+rVV10": 323.0, "optB88-vdW": 323.0}, {"member": "Co(iPr-amd)2", "note": "None up to 923 K in RPBE. Perhaps lower in rev-vdW-DF2, r²SCAN+rVV10 and optB88-vdW. As the precursor lands, a ligand already lets go of much of its hold on the metal, so its binding includes that, and its first barriers aren't those of the whole molecule. Whether a search finds such a form is partly chance, and can make similar precursors' binding differ by over 2 eV. The precursor's carbon has no sink in the model's main runs, so any that stays shuts the face, and limits the growth by assumption. A lack of deposition by the precursor alone, or a window's upper end, is therefore no sign that it's stable. In the other limit, if its carbon can also become graphite with no barrier, which may be too easy, the precursor alone first goes on depositing at 375 °C in rev-vdW-DF2. Only bare C atoms and chains become graphite, so any other fragments can jam the face, and delay that by over 100 K. Each functional takes free Co(iPr-amd)2 at its own lowest spin, with 1 unpaired electron in rev-vdW-DF2, but 3 in r²SCAN+rVV10 and 3 in RPBE. On the face they all began from rev-vdW-DF2's spin, so one that favours another may bind it too weakly, by up to several tenths of an eV. Near or below the simulated amounts of C*, DFT's layers rebuild the face or react, so their saturation is unsure, and a real face may go on reacting.", "rev-vdW-DF2": 323.0, "r²SCAN+rVV10": 323.0, "optB88-vdW": 323.0}, {"member": "Co(tmeda)Cl2", "note": "None up to 923 K in RPBE. The precursor's carbon has no sink in the model's main runs, so any that stays shuts the face, and limits the growth by assumption. A lack of deposition by the precursor alone, or a window's upper end, is therefore no sign that it's stable. In the other limit, if its carbon can also become graphite with no barrier, which may be too easy, the precursor alone still stops up to 650 °C in rev-vdW-DF2. Other residues, or fragments that don't reach bare C, can still shut the face, so that is no sign of stability either. Near or below the simulated amounts of C*, DFT's layers rebuild the face or react, so their saturation is unsure, and a real face may go on reacting.", "r²SCAN+rVV10": 498.0}, {"member": "Co2(CO)8", "note": "None up to 923 K in rev-vdW-DF2, r²SCAN+rVV10, optB88-vdW and RPBE. With no Hubbard U, rev-vdW-DF2 forms CoO from its elements with a static energy of -1.58 eV, 32% less in size than r²SCAN+rVV10's -2.33, so it may miss an oxide. The precursor's carbon has no sink in the model's main runs, so any that stays shuts the face, and limits the growth by assumption. A lack of deposition by the precursor alone, or a window's upper end, is therefore no sign that it's stable. In the other limit, if its carbon can also become graphite with no barrier, which may be too easy, the precursor alone first goes on depositing at 50 °C in rev-vdW-DF2. Only bare C atoms and chains become graphite, so any other fragments can jam the face, and delay that by over 100 K. Near or below the simulated amounts of C*, DFT's layers rebuild the face or react, so their saturation is unsure, and a real face may go on reacting."}, {"member": "CoCp(CO)2", "note": "Perhaps lower in rev-vdW-DF2, r²SCAN+rVV10 and optB88-vdW. With no Hubbard U, rev-vdW-DF2 forms CoO from its elements with a static energy of -1.58 eV, 32% less in size than r²SCAN+rVV10's -2.33, so it may miss an oxide. The precursor's carbon has no sink in the model's main runs, so any that stays shuts the face, and limits the growth by assumption. A lack of deposition by the precursor alone, or a window's upper end, is therefore no sign that it's stable. In the other limit, if its carbon can also become graphite with no barrier, which may be too easy, the precursor alone first goes on depositing at 225 °C in rev-vdW-DF2. Only bare C atoms and chains become graphite, so any other fragments can jam the face, and delay that by over 100 K. Near or below the simulated amounts of C*, DFT's layers rebuild the face or react, so their saturation is unsure, and a real face may go on reacting.", "rev-vdW-DF2": 323.0, "r²SCAN+rVV10": 323.0, "optB88-vdW": 323.0, "RPBE": 423.0}, {"member": "CoCp2", "note": "None up to 923 K in RPBE. Perhaps lower in rev-vdW-DF2, r²SCAN+rVV10 and optB88-vdW. The precursor's carbon has no sink in the model's main runs, so any that stays shuts the face, and limits the growth by assumption. A lack of deposition by the precursor alone, or a window's upper end, is therefore no sign that it's stable. In the other limit, if its carbon can also become graphite with no barrier, which may be too easy, the precursor alone first goes on depositing at 200 °C in rev-vdW-DF2. Only bare C atoms and chains become graphite, so any other fragments can jam the face, and delay that by over 100 K. Near or below the simulated amounts of C*, DFT's layers rebuild the face or react, so their saturation is unsure, and a real face may go on reacting.", "rev-vdW-DF2": 323.0, "r²SCAN+rVV10": 323.0, "optB88-vdW": 323.0}]}, {"quantity": "the lowest temperature at which the precursor by itself goes on depositing if its carbon can also become graphite with no barrier, in K", "methods_and_checks": ["Our own mean-field simulations of thermal ALD on one face of the film, every 25 °C from 50 to 650 °C, with rate constants from plane-wave DFT: rev-vdW-DF2's structures and vibrations, and each functional's single points. Doses are 10 Pa of the precursor for 2 s and 100 Pa of each co-reactant for 10 s. optB88-vdW is close kin to rev-vdW-DF2, and RPBE has no dispersion, which can give a molecule a false barrier to landing. The model has only the film's own surface and buries free carbon only where a quantity says so, so it can miss the decomposition that ends a real window. It assumes that by-products never return, so that an uphill cycle can run, that a dose of Si or B limits itself, and that just one layer of a compound film can react in a cycle, and mixes freely. It also assumes that H and a co-reactant's own species don't crowd the precursor's, though in DFT's layers they do. Many windows rest on that, so a note gives rev-vdW-DF2's value with shared crowding where it differs. Each cycle has its own list of steps, whose choice can change a carbon-bearing precursor's growth hundreds of times, and decide whether there is any. A full layer can jam, since a step's products need their whole size in it, which can give a false lack of growth. Growth can be very sensitive to those sizes: making one residue 7% smaller cut one cycle's a hundredfold, and giving fragments that differ only in H their own sizes, in place of one, moved some onsets by over 200 K, in several functionals alike. Growth counts as the film's where it's near its composition, the precursor doesn't go on depositing with its residues, and no one foreign solid stays favoured, with over one atom a nm² of its foreign elements on the face, through all the doses (in unlimited growth, the precursor's) of the last cycle, or of most of the last ones where they swing. One usually is after some dose, so a real film may be impure. Growth doesn't count as self-limited where a longer dose of the precursor, or of a co-reactant with Al or Zn, was found to raise the deposit steeply, to several layers. All four functionals put every checked deposition from a halide, a carbonyl or RuO4 too far uphill, by about half of its enthalpy's mean size, so a lack of growth, or etching, may be false even where they agree. This model missed our pass mark against published processes (70% of each outcome right, and temperatures within 50 K, better than guessing their median and 75% in order). So did an earlier version, whose cases guided its changes. It ran at its own doses, on flat faces, and is fitted to no case, but wasn't built blind to any. Growth counted, self-limited or not, at any temperature that the paper tried, unless one foreign solid stayed favoured. The figures are rev-vdW-DF2's. Its new cases are too few for a pass. Of 6 processes that grew the metal, it grew it in 3, but all of those are just old cases with one more dose. In 6 that grew an oxide or a nitride, it grew no metal, but nothing else either. For 7 precursors, its temperatures of decomposition were a mean 219 K from the published ones (42% of the absolute temperature; +162 K with its sign), or 120 K (23%; +40 K) if their carbon can become graphite, against 85 K for guessing their median. Many of the published ones are only upper bounds, and one is disputed. On the old cases, which are no test of the changes, it grew the metal in 19 of the 24 that did (RPBE in 4, and rev-vdW-DF2 in 2 if every adsorbate crowds every other), and wrongly in 3 of the 11 that didn't. It was off by 78 K (16%; +58 K) in 18 lowest reported temperatures of growth, against 47 K for guessing, and by 267 K (50%; +255 K) in 8 of decomposition, or 126 K (24%; +37 K) with graphite, against 86 K. Temperatures outside 50 to 650 °C count as those ends, and without graphite 9 of the 15 precursors didn't decompose below 650 °C. Most of the processes that grew the metal burn the ligands of Ru, Rh or Ir, and none confirms the model's growth from a chloride, or of a silicide or an aluminide. The model also missed our pass mark on published processes for Co, Cu, Ni, Pt, W and four nitrides, with no silicide or aluminide among them. They were listed beforehand, but the model was then changed after runs on closely related cycles, and a few weren't calculated. In rev-vdW-DF2 it grew the metal in 13 of 15 that did (7 if every adsorbate crowds every other, and 4 in RPBE), though two of those were only a Cu precursor's own decomposition. The count stayed at 13 until more of nitrogen's steps were added, which made it 14, but that came after these results had been seen, so the gain is no test. It grew the metal in just 2 of 12 more that had been set aside as poorer tests. It grew a conducting nitride in 2 of 10 that did, and only from 450 °C. Of 28 that gave an oxide, another nitride or nothing, it wrongly grew the conductor in 11 (4 with that crowding), and nothing in 14. With O₂ or O₃ as the only co-reactant, all 12 processes of Co, Cu, Ni and W really gave oxides, but it gave the metal in 7. It was off by a mean 122 K (23% of the absolute temperature; +89 K with its sign) in 11 lowest reported temperatures of growth, most of all on the nitrides, against 79 K for guessing their median. In 11 temperatures of decomposition, many only bounds and none on Cu or Ni, it was off by 264 K (51%; +264 K), or 135 K (26%; +84 K) with graphite, against 66 K. Those figures count as 650 °C the 2 that didn't grow below that, and the 7 that didn't decompose (1 with graphite)."], "members": [{"member": "Co(CH2CHCH2)(CO)3", "note": "With shared crowding, 423 K. With no Hubbard U, rev-vdW-DF2 forms CoO from its elements with a static energy of -1.58 eV, 32% less in size than r²SCAN+rVV10's -2.33, so it may miss an oxide. The precursor's carbon has no sink in the model's main runs, so any that stays shuts the face, and limits the growth by assumption. A lack of deposition by the precursor alone, or a window's upper end, is therefore no sign that it's stable. In the other limit, if its carbon can also become graphite with no barrier, which may be too easy, the precursor alone first goes on depositing at 100 °C in rev-vdW-DF2. Only bare C atoms and chains become graphite, so any other fragments can jam the face, and delay that by over 100 K. Near or below the simulated amounts of C*, DFT's layers rebuild the face or react, so their saturation is unsure, and a real face may go on reacting.", "rev-vdW-DF2": 373.0, "r²SCAN+rVV10": 423.0, "optB88-vdW": 398.0, "RPBE": 423.0}, {"member": "Co(CO)3(NO)", "note": "No temperature can be given in RPBE. With no Hubbard U, rev-vdW-DF2 forms CoO from its elements with a static energy of -1.58 eV, 32% less in size than r²SCAN+rVV10's -2.33, so it may miss an oxide. The precursor's carbon has no sink in the model's main runs, so any that stays shuts the face, and limits the growth by assumption. A lack of deposition by the precursor alone, or a window's upper end, is therefore no sign that it's stable. In the other limit, if its carbon can also become graphite with no barrier, which may be too easy, the precursor alone first goes on depositing at 225 °C in rev-vdW-DF2. Only bare C atoms and chains become graphite, so any other fragments can jam the face, and delay that by over 100 K. Near or below the simulated amounts of C*, DFT's layers rebuild the face or react, so their saturation is unsure, and a real face may go on reacting.", "rev-vdW-DF2": 498.0, "r²SCAN+rVV10": 448.0, "optB88-vdW": 498.0}, {"member": "Co(EtCp)2", "note": "No temperature can be given in RPBE. With shared crowding, 498 K. The precursor's carbon has no sink in the model's main runs, so any that stays shuts the face, and limits the growth by assumption. A lack of deposition by the precursor alone, or a window's upper end, is therefore no sign that it's stable. In the other limit, if its carbon can also become graphite with no barrier, which may be too easy, the precursor alone first goes on depositing at 200 °C in rev-vdW-DF2. Only bare C atoms and chains become graphite, so any other fragments can jam the face, and delay that by over 100 K. Near or below the simulated amounts of C*, DFT's layers rebuild the face or react, so their saturation is unsure, and a real face may go on reacting."}, {"member": "Co(Me-amd)2", "note": "No temperature can be given in RPBE. The precursor's carbon has no sink in the model's main runs, so any that stays shuts the face, and limits the growth by assumption. A lack of deposition by the precursor alone, or a window's upper end, is therefore no sign that it's stable. In the other limit, if its carbon can also become graphite with no barrier, which may be too easy, the precursor alone first goes on depositing at 250 °C in rev-vdW-DF2. Only bare C atoms and chains become graphite, so any other fragments can jam the face, and delay that by over 100 K. Each functional takes free Co(Me-amd)2 at its own lowest spin, with 1 unpaired electron in rev-vdW-DF2, but 3 in r²SCAN+rVV10. On the face they all began from rev-vdW-DF2's spin, so one that favours another may bind it too weakly, by up to several tenths of an eV. Near or below the simulated amounts of C*, DFT's layers rebuild the face or react, so their saturation is unsure, and a real face may go on reacting.", "rev-vdW-DF2": 523.0, "r²SCAN+rVV10": 573.0, "optB88-vdW": 548.0}, {"member": "Co(acac)2", "note": "No temperature can be given in RPBE. With no Hubbard U, rev-vdW-DF2 forms CoO from its elements with a static energy of -1.58 eV, 32% less in size than r²SCAN+rVV10's -2.33, so it may miss an oxide. The precursor's carbon has no sink in the model's main runs, so any that stays shuts the face, and limits the growth by assumption. A lack of deposition by the precursor alone, or a window's upper end, is therefore no sign that it's stable. In the other limit, if its carbon can also become graphite with no barrier, which may be too easy, the precursor alone first goes on depositing at 150 °C in rev-vdW-DF2. Only bare C atoms and chains become graphite, so any other fragments can jam the face, and delay that by over 100 K. Each functional takes free Co(acac)2 at its own lowest spin, with 1 unpaired electron in rev-vdW-DF2, but 3 in r²SCAN+rVV10. On the face they all began from rev-vdW-DF2's spin, so one that favours another may bind it too weakly, by up to several tenths of an eV. Near or below the simulated amounts of C*, DFT's layers rebuild the face or react, so their saturation is unsure, and a real face may go on reacting.", "rev-vdW-DF2": 423.0, "optB88-vdW": 423.0}, {"member": "Co(acac)3", "note": "No temperature can be given in RPBE. With no Hubbard U, rev-vdW-DF2 forms CoO from its elements with a static energy of -1.58 eV, 32% less in size than r²SCAN+rVV10's -2.33, so it may miss an oxide. As the precursor lands, a ligand already lets go of much of its hold on the metal, so its binding includes that, and its first barriers aren't those of the whole molecule. Whether a search finds such a form is partly chance, and can make similar precursors' binding differ by over 2 eV. The precursor's carbon has no sink in the model's main runs, so any that stays shuts the face, and limits the growth by assumption. A lack of deposition by the precursor alone, or a window's upper end, is therefore no sign that it's stable. In the other limit, if its carbon can also become graphite with no barrier, which may be too easy, the precursor alone first goes on depositing at 175 °C in rev-vdW-DF2. Only bare C atoms and chains become graphite, so any other fragments can jam the face, and delay that by over 100 K. Near or below the simulated amounts of C*, DFT's layers rebuild the face or react, so their saturation is unsure, and a real face may go on reacting.", "rev-vdW-DF2": 448.0, "optB88-vdW": 423.0}, {"member": "Co(iPr-amd)2", "note": "No temperature can be given in RPBE. As the precursor lands, a ligand already lets go of much of its hold on the metal, so its binding includes that, and its first barriers aren't those of the whole molecule. Whether a search finds such a form is partly chance, and can make similar precursors' binding differ by over 2 eV. The precursor's carbon has no sink in the model's main runs, so any that stays shuts the face, and limits the growth by assumption. A lack of deposition by the precursor alone, or a window's upper end, is therefore no sign that it's stable. In the other limit, if its carbon can also become graphite with no barrier, which may be too easy, the precursor alone first goes on depositing at 375 °C in rev-vdW-DF2. Only bare C atoms and chains become graphite, so any other fragments can jam the face, and delay that by over 100 K. Each functional takes free Co(iPr-amd)2 at its own lowest spin, with 1 unpaired electron in rev-vdW-DF2, but 3 in r²SCAN+rVV10 and 3 in RPBE. On the face they all began from rev-vdW-DF2's spin, so one that favours another may bind it too weakly, by up to several tenths of an eV. Near or below the simulated amounts of C*, DFT's layers rebuild the face or react, so their saturation is unsure, and a real face may go on reacting.", "rev-vdW-DF2": 648.0, "optB88-vdW": 648.0}, {"member": "Co(tmeda)Cl2", "note": "No temperature can be given in rev-vdW-DF2, r²SCAN+rVV10, optB88-vdW and RPBE. The precursor's carbon has no sink in the model's main runs, so any that stays shuts the face, and limits the growth by assumption. A lack of deposition by the precursor alone, or a window's upper end, is therefore no sign that it's stable. In the other limit, if its carbon can also become graphite with no barrier, which may be too easy, the precursor alone still stops up to 650 °C in rev-vdW-DF2. Other residues, or fragments that don't reach bare C, can still shut the face, so that is no sign of stability either. Near or below the simulated amounts of C*, DFT's layers rebuild the face or react, so their saturation is unsure, and a real face may go on reacting."}, {"member": "Co2(CO)8", "note": "Perhaps lower in rev-vdW-DF2, r²SCAN+rVV10, optB88-vdW and RPBE. With no Hubbard U, rev-vdW-DF2 forms CoO from its elements with a static energy of -1.58 eV, 32% less in size than r²SCAN+rVV10's -2.33, so it may miss an oxide. The precursor's carbon has no sink in the model's main runs, so any that stays shuts the face, and limits the growth by assumption. A lack of deposition by the precursor alone, or a window's upper end, is therefore no sign that it's stable. In the other limit, if its carbon can also become graphite with no barrier, which may be too easy, the precursor alone first goes on depositing at 50 °C in rev-vdW-DF2. Only bare C atoms and chains become graphite, so any other fragments can jam the face, and delay that by over 100 K. Near or below the simulated amounts of C*, DFT's layers rebuild the face or react, so their saturation is unsure, and a real face may go on reacting.", "rev-vdW-DF2": 323.0, "r²SCAN+rVV10": 323.0, "optB88-vdW": 323.0, "RPBE": 323.0}, {"member": "CoCp(CO)2", "note": "With shared crowding, 523 K. With no Hubbard U, rev-vdW-DF2 forms CoO from its elements with a static energy of -1.58 eV, 32% less in size than r²SCAN+rVV10's -2.33, so it may miss an oxide. The precursor's carbon has no sink in the model's main runs, so any that stays shuts the face, and limits the growth by assumption. A lack of deposition by the precursor alone, or a window's upper end, is therefore no sign that it's stable. In the other limit, if its carbon can also become graphite with no barrier, which may be too easy, the precursor alone first goes on depositing at 225 °C in rev-vdW-DF2. Only bare C atoms and chains become graphite, so any other fragments can jam the face, and delay that by over 100 K. Near or below the simulated amounts of C*, DFT's layers rebuild the face or react, so their saturation is unsure, and a real face may go on reacting.", "rev-vdW-DF2": 498.0, "r²SCAN+rVV10": 548.0, "optB88-vdW": 548.0, "RPBE": 548.0}, {"member": "CoCp2", "note": "No temperature can be given in RPBE. With shared crowding, 498 K. The precursor's carbon has no sink in the model's main runs, so any that stays shuts the face, and limits the growth by assumption. A lack of deposition by the precursor alone, or a window's upper end, is therefore no sign that it's stable. In the other limit, if its carbon can also become graphite with no barrier, which may be too easy, the precursor alone first goes on depositing at 200 °C in rev-vdW-DF2. Only bare C atoms and chains become graphite, so any other fragments can jam the face, and delay that by over 100 K. Near or below the simulated amounts of C*, DFT's layers rebuild the face or react, so their saturation is unsure, and a real face may go on reacting.", "r²SCAN+rVV10": 523.0, "optB88-vdW": 523.0}]}, {"quantity": "the width of the film's window of self-limited growth up to 400 °C, in K (25 for each temperature in it)", "methods_and_checks": ["Our own mean-field simulations of thermal ALD on one face of the film, every 25 °C from 50 to 650 °C, with rate constants from plane-wave DFT: rev-vdW-DF2's structures and vibrations, and each functional's single points. Doses are 10 Pa of the precursor for 2 s and 100 Pa of each co-reactant for 10 s. optB88-vdW is close kin to rev-vdW-DF2, and RPBE has no dispersion, which can give a molecule a false barrier to landing. The model has only the film's own surface and buries free carbon only where a quantity says so, so it can miss the decomposition that ends a real window. It assumes that by-products never return, so that an uphill cycle can run, that a dose of Si or B limits itself, and that just one layer of a compound film can react in a cycle, and mixes freely. It also assumes that H and a co-reactant's own species don't crowd the precursor's, though in DFT's layers they do. Many windows rest on that, so a note gives rev-vdW-DF2's value with shared crowding where it differs. Each cycle has its own list of steps, whose choice can change a carbon-bearing precursor's growth hundreds of times, and decide whether there is any. A full layer can jam, since a step's products need their whole size in it, which can give a false lack of growth. Growth can be very sensitive to those sizes: making one residue 7% smaller cut one cycle's a hundredfold, and giving fragments that differ only in H their own sizes, in place of one, moved some onsets by over 200 K, in several functionals alike. Growth counts as the film's where it's near its composition, the precursor doesn't go on depositing with its residues, and no one foreign solid stays favoured, with over one atom a nm² of its foreign elements on the face, through all the doses (in unlimited growth, the precursor's) of the last cycle, or of most of the last ones where they swing. One usually is after some dose, so a real film may be impure. Growth doesn't count as self-limited where a longer dose of the precursor, or of a co-reactant with Al or Zn, was found to raise the deposit steeply, to several layers. All four functionals put every checked deposition from a halide, a carbonyl or RuO4 too far uphill, by about half of its enthalpy's mean size, so a lack of growth, or etching, may be false even where they agree. This model missed our pass mark against published processes (70% of each outcome right, and temperatures within 50 K, better than guessing their median and 75% in order). So did an earlier version, whose cases guided its changes. It ran at its own doses, on flat faces, and is fitted to no case, but wasn't built blind to any. Growth counted, self-limited or not, at any temperature that the paper tried, unless one foreign solid stayed favoured. The figures are rev-vdW-DF2's. Its new cases are too few for a pass. Of 6 processes that grew the metal, it grew it in 3, but all of those are just old cases with one more dose. In 6 that grew an oxide or a nitride, it grew no metal, but nothing else either. For 7 precursors, its temperatures of decomposition were a mean 219 K from the published ones (42% of the absolute temperature; +162 K with its sign), or 120 K (23%; +40 K) if their carbon can become graphite, against 85 K for guessing their median. Many of the published ones are only upper bounds, and one is disputed. On the old cases, which are no test of the changes, it grew the metal in 19 of the 24 that did (RPBE in 4, and rev-vdW-DF2 in 2 if every adsorbate crowds every other), and wrongly in 3 of the 11 that didn't. It was off by 78 K (16%; +58 K) in 18 lowest reported temperatures of growth, against 47 K for guessing, and by 267 K (50%; +255 K) in 8 of decomposition, or 126 K (24%; +37 K) with graphite, against 86 K. Temperatures outside 50 to 650 °C count as those ends, and without graphite 9 of the 15 precursors didn't decompose below 650 °C. Most of the processes that grew the metal burn the ligands of Ru, Rh or Ir, and none confirms the model's growth from a chloride, or of a silicide or an aluminide. The model also missed our pass mark on published processes for Co, Cu, Ni, Pt, W and four nitrides, with no silicide or aluminide among them. They were listed beforehand, but the model was then changed after runs on closely related cycles, and a few weren't calculated. In rev-vdW-DF2 it grew the metal in 13 of 15 that did (7 if every adsorbate crowds every other, and 4 in RPBE), though two of those were only a Cu precursor's own decomposition. The count stayed at 13 until more of nitrogen's steps were added, which made it 14, but that came after these results had been seen, so the gain is no test. It grew the metal in just 2 of 12 more that had been set aside as poorer tests. It grew a conducting nitride in 2 of 10 that did, and only from 450 °C. Of 28 that gave an oxide, another nitride or nothing, it wrongly grew the conductor in 11 (4 with that crowding), and nothing in 14. With O₂ or O₃ as the only co-reactant, all 12 processes of Co, Cu, Ni and W really gave oxides, but it gave the metal in 7. It was off by a mean 122 K (23% of the absolute temperature; +89 K with its sign) in 11 lowest reported temperatures of growth, most of all on the nitrides, against 79 K for guessing their median. In 11 temperatures of decomposition, many only bounds and none on Cu or Ni, it was off by 264 K (51%; +264 K), or 135 K (26%; +84 K) with graphite, against 66 K. Those figures count as 650 °C the 2 that didn't grow below that, and the 7 that didn't decompose (1 with graphite)."], "members": [{"member": "Co(CH2CHCH2)(CO)3", "note": "With no Hubbard U, rev-vdW-DF2 forms CoO from its elements with a static energy of -1.58 eV, 32% less in size than r²SCAN+rVV10's -2.33, so it may miss an oxide. The precursor's carbon has no sink in the model's main runs, so any that stays shuts the face, and limits the growth by assumption. A lack of deposition by the precursor alone, or a window's upper end, is therefore no sign that it's stable. In the other limit, if its carbon can also become graphite with no barrier, which may be too easy, the precursor alone first goes on depositing at 100 °C in rev-vdW-DF2. Only bare C atoms and chains become graphite, so any other fragments can jam the face, and delay that by over 100 K. Near or below the simulated amounts of C*, DFT's layers rebuild the face or react, so their saturation is unsure, and a real face may go on reacting.", "rev-vdW-DF2": 0.0, "r²SCAN+rVV10": 0.0, "optB88-vdW": 0.0, "RPBE": 0.0}, {"member": "Co(CO)3(NO)", "note": "With no Hubbard U, rev-vdW-DF2 forms CoO from its elements with a static energy of -1.58 eV, 32% less in size than r²SCAN+rVV10's -2.33, so it may miss an oxide. The precursor's carbon has no sink in the model's main runs, so any that stays shuts the face, and limits the growth by assumption. A lack of deposition by the precursor alone, or a window's upper end, is therefore no sign that it's stable. In the other limit, if its carbon can also become graphite with no barrier, which may be too easy, the precursor alone first goes on depositing at 225 °C in rev-vdW-DF2. Only bare C atoms and chains become graphite, so any other fragments can jam the face, and delay that by over 100 K. At 200 °C in r²SCAN+rVV10 the cycles don't settle, but swing, and their mean is given. Such swings need the model's uniform layer, and may not be real. Near or below the simulated amounts of C*, DFT's layers rebuild the face or react, so their saturation is unsure, and a real face may go on reacting.", "rev-vdW-DF2": 0.0, "r²SCAN+rVV10": 0.0, "optB88-vdW": 0.0, "RPBE": 0.0}, {"member": "Co(EtCp)2", "note": "The precursor's carbon has no sink in the model's main runs, so any that stays shuts the face, and limits the growth by assumption. A lack of deposition by the precursor alone, or a window's upper end, is therefore no sign that it's stable. In the other limit, if its carbon can also become graphite with no barrier, which may be too easy, the precursor alone first goes on depositing at 200 °C in rev-vdW-DF2. Only bare C atoms and chains become graphite, so any other fragments can jam the face, and delay that by over 100 K. Near or below the simulated amounts of C*, DFT's layers rebuild the face or react, so their saturation is unsure, and a real face may go on reacting.", "rev-vdW-DF2": 0.0, "optB88-vdW": 0.0, "RPBE": 0.0}, {"member": "Co(Me-amd)2", "note": "The precursor's carbon has no sink in the model's main runs, so any that stays shuts the face, and limits the growth by assumption. A lack of deposition by the precursor alone, or a window's upper end, is therefore no sign that it's stable. In the other limit, if its carbon can also become graphite with no barrier, which may be too easy, the precursor alone first goes on depositing at 250 °C in rev-vdW-DF2. Only bare C atoms and chains become graphite, so any other fragments can jam the face, and delay that by over 100 K. Each functional takes free Co(Me-amd)2 at its own lowest spin, with 1 unpaired electron in rev-vdW-DF2, but 3 in r²SCAN+rVV10. On the face they all began from rev-vdW-DF2's spin, so one that favours another may bind it too weakly, by up to several tenths of an eV. Near or below the simulated amounts of C*, DFT's layers rebuild the face or react, so their saturation is unsure, and a real face may go on reacting.", "rev-vdW-DF2": 0.0, "optB88-vdW": 0.0, "RPBE": 0.0}, {"member": "Co(acac)2", "note": "With no Hubbard U, rev-vdW-DF2 forms CoO from its elements with a static energy of -1.58 eV, 32% less in size than r²SCAN+rVV10's -2.33, so it may miss an oxide. The precursor's carbon has no sink in the model's main runs, so any that stays shuts the face, and limits the growth by assumption. A lack of deposition by the precursor alone, or a window's upper end, is therefore no sign that it's stable. In the other limit, if its carbon can also become graphite with no barrier, which may be too easy, the precursor alone first goes on depositing at 150 °C in rev-vdW-DF2. Only bare C atoms and chains become graphite, so any other fragments can jam the face, and delay that by over 100 K. Each functional takes free Co(acac)2 at its own lowest spin, with 1 unpaired electron in rev-vdW-DF2, but 3 in r²SCAN+rVV10. On the face they all began from rev-vdW-DF2's spin, so one that favours another may bind it too weakly, by up to several tenths of an eV. Near or below the simulated amounts of C*, DFT's layers rebuild the face or react, so their saturation is unsure, and a real face may go on reacting.", "rev-vdW-DF2": 0.0, "r²SCAN+rVV10": 0.0, "optB88-vdW": 0.0, "RPBE": 0.0}, {"member": "Co(acac)3", "note": "With no Hubbard U, rev-vdW-DF2 forms CoO from its elements with a static energy of -1.58 eV, 32% less in size than r²SCAN+rVV10's -2.33, so it may miss an oxide. As the precursor lands, a ligand already lets go of much of its hold on the metal, so its binding includes that, and its first barriers aren't those of the whole molecule. Whether a search finds such a form is partly chance, and can make similar precursors' binding differ by over 2 eV. The precursor's carbon has no sink in the model's main runs, so any that stays shuts the face, and limits the growth by assumption. A lack of deposition by the precursor alone, or a window's upper end, is therefore no sign that it's stable. In the other limit, if its carbon can also become graphite with no barrier, which may be too easy, the precursor alone first goes on depositing at 175 °C in rev-vdW-DF2. Only bare C atoms and chains become graphite, so any other fragments can jam the face, and delay that by over 100 K. At 275 °C in r²SCAN+rVV10 the cycles don't settle, but swing, and their mean is given. Such swings need the model's uniform layer, and may not be real. Near or below the simulated amounts of C*, DFT's layers rebuild the face or react, so their saturation is unsure, and a real face may go on reacting.", "rev-vdW-DF2": 0.0, "r²SCAN+rVV10": 0.0, "optB88-vdW": 0.0, "RPBE": 0.0}, {"member": "Co(iPr-amd)2", "note": "As the precursor lands, a ligand already lets go of much of its hold on the metal, so its binding includes that, and its first barriers aren't those of the whole molecule. Whether a search finds such a form is partly chance, and can make similar precursors' binding differ by over 2 eV. The precursor's carbon has no sink in the model's main runs, so any that stays shuts the face, and limits the growth by assumption. A lack of deposition by the precursor alone, or a window's upper end, is therefore no sign that it's stable. In the other limit, if its carbon can also become graphite with no barrier, which may be too easy, the precursor alone first goes on depositing at 375 °C in rev-vdW-DF2. Only bare C atoms and chains become graphite, so any other fragments can jam the face, and delay that by over 100 K. Each functional takes free Co(iPr-amd)2 at its own lowest spin, with 1 unpaired electron in rev-vdW-DF2, but 3 in r²SCAN+rVV10 and 3 in RPBE. On the face they all began from rev-vdW-DF2's spin, so one that favours another may bind it too weakly, by up to several tenths of an eV. Near or below the simulated amounts of C*, DFT's layers rebuild the face or react, so their saturation is unsure, and a real face may go on reacting.", "rev-vdW-DF2": 0.0, "r²SCAN+rVV10": 0.0, "optB88-vdW": 0.0, "RPBE": 0.0}, {"member": "Co(tmeda)Cl2", "note": "The precursor's carbon has no sink in the model's main runs, so any that stays shuts the face, and limits the growth by assumption. A lack of deposition by the precursor alone, or a window's upper end, is therefore no sign that it's stable. In the other limit, if its carbon can also become graphite with no barrier, which may be too easy, the precursor alone still stops up to 650 °C in rev-vdW-DF2. Other residues, or fragments that don't reach bare C, can still shut the face, so that is no sign of stability either. Near or below the simulated amounts of C*, DFT's layers rebuild the face or react, so their saturation is unsure, and a real face may go on reacting.", "rev-vdW-DF2": 0.0, "r²SCAN+rVV10": 0.0, "optB88-vdW": 0.0, "RPBE": 0.0}, {"member": "Co2(CO)8", "note": "With no Hubbard U, rev-vdW-DF2 forms CoO from its elements with a static energy of -1.58 eV, 32% less in size than r²SCAN+rVV10's -2.33, so it may miss an oxide. The precursor's carbon has no sink in the model's main runs, so any that stays shuts the face, and limits the growth by assumption. A lack of deposition by the precursor alone, or a window's upper end, is therefore no sign that it's stable. In the other limit, if its carbon can also become graphite with no barrier, which may be too easy, the precursor alone first goes on depositing at 50 °C in rev-vdW-DF2. Only bare C atoms and chains become graphite, so any other fragments can jam the face, and delay that by over 100 K. Near or below the simulated amounts of C*, DFT's layers rebuild the face or react, so their saturation is unsure, and a real face may go on reacting.", "rev-vdW-DF2": 0.0, "r²SCAN+rVV10": 0.0, "optB88-vdW": 0.0, "RPBE": 0.0}, {"member": "CoCl2", "note": "For this halide the functionals may err downhill. rev-vdW-DF2's enthalpy of 1/2 [CoCl2]2(g) → Co(s) + Cl2(g) at 25 °C is 0.99 eV, 40% under ωB97M-V's 1.66 (which uses the metal's measured sublimation), and optB88-vdW's is near it. So their growth, above all by the precursor alone, may be false or begin too cold. In rev-vdW-DF2 CoCl2's dose is over 10,000 times its vapour pressure at 50 to 225 °C, so it would probably just condense there. The model doesn't let it, so any growth there may be false. Near or below the simulated amounts of C*, DFT's layers rebuild the face or react, so their saturation is unsure, and a real face may go on reacting.", "rev-vdW-DF2": 0.0, "r²SCAN+rVV10": 0.0, "optB88-vdW": 0.0, "RPBE": 0.0}, {"member": "CoCp(CO)2", "note": "With no Hubbard U, rev-vdW-DF2 forms CoO from its elements with a static energy of -1.58 eV, 32% less in size than r²SCAN+rVV10's -2.33, so it may miss an oxide. The precursor's carbon has no sink in the model's main runs, so any that stays shuts the face, and limits the growth by assumption. A lack of deposition by the precursor alone, or a window's upper end, is therefore no sign that it's stable. In the other limit, if its carbon can also become graphite with no barrier, which may be too easy, the precursor alone first goes on depositing at 225 °C in rev-vdW-DF2. Only bare C atoms and chains become graphite, so any other fragments can jam the face, and delay that by over 100 K. At 250 to 275 °C in rev-vdW-DF2; 275 °C in r²SCAN+rVV10 the cycles don't settle, but swing, and their mean is given. Such swings need the model's uniform layer, and may not be real. Near or below the simulated amounts of C*, DFT's layers rebuild the face or react, so their saturation is unsure, and a real face may go on reacting.", "rev-vdW-DF2": 0.0, "r²SCAN+rVV10": 0.0, "optB88-vdW": 0.0, "RPBE": 0.0}, {"member": "CoCp2", "note": "The precursor's carbon has no sink in the model's main runs, so any that stays shuts the face, and limits the growth by assumption. A lack of deposition by the precursor alone, or a window's upper end, is therefore no sign that it's stable. In the other limit, if its carbon can also become graphite with no barrier, which may be too easy, the precursor alone first goes on depositing at 200 °C in rev-vdW-DF2. Only bare C atoms and chains become graphite, so any other fragments can jam the face, and delay that by over 100 K. At 100 °C in r²SCAN+rVV10 the cycles don't settle, but swing, and their mean is given. Such swings need the model's uniform layer, and may not be real. Near or below the simulated amounts of C*, DFT's layers rebuild the face or react, so their saturation is unsure, and a real face may go on reacting.", "rev-vdW-DF2": 0.0, "r²SCAN+rVV10": 0.0, "optB88-vdW": 0.0, "RPBE": 0.0}, {"member": "CoH(PF3)4", "note": "Growth counts as self-limited at 250 to 300 °C in r²SCAN+rVV10, though it's unlimited at a lower temperature. Only thresholds tell the two apart, so it may still rise in step with the dose. ", "rev-vdW-DF2": 0.0, "r²SCAN+rVV10": 50.0, "RPBE": 0.0}]}]}